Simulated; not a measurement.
{"property": "local vibrational modes of a defect", "host": "α-Al₂O₃", "formula": "Al2O3", "defect": "Hf on a site of Al paired with an interstitial O", "symbol": "Hf_Al–O_i", "charge": "-1", "space_group_of_the_host": "R-3c", "series": ["Local modes of an interstitial O paired with another defect, in α-Al₂O₃", "Local modes of Hf_Al–O_i in α-Al₂O₃, by charge", "Local modes of Hf_Al–O_i(-1) across hosts"], "method": "Every value is calculated by DFT, and not measured, in the plane-wave PAW program VASP 6.6.1, and is in the meta-GGA r²SCAN unless it's under another method's name. The cell has 190 sites, on the lattice of r²SCAN in our DFT code, with one mean-value k-point, a cutoff of 500 eV and the PAW files Al, Hf_sv_GW and O_GW_new. Its charge has a uniform background, and its forces no correction for that. Each run began with a rough one in PBEsol, from neutral atoms, whose mismatch in charge can set off a BRMIX warning there. The form and spin that it starts from were the lowest at this charge in HSE06, in a search of many sites, shapes and spins in our DFT code, on an earlier build, in which this charge is stable for some Fermi levels. That leaves out states whose carrier spreads into the host's bands. Such a search misses a lower form in about 4% of cases. r²SCAN relaxed that start, and moved the light atom (O#1) by ±0.02 Å along three axes. The other force constants began as the perfect supercell's in r²SCAN, with guessed springs for new bonds. Those that a local mode needs were then calculated, by further moves along it, until at least 95% of it lay along calculated moves. That analysis is by our own code. To compare methods, r²SCAN, the screened hybrid HSE06 and the GGAs PBEsol and RPBE were each set to relax the defect in a cell of 80 sites with one k-point, and to move it there along the highest of those modes, up to three (only the highest of a degenerate set), allowing for a small change in their shape. All keep that one lattice. Each method's own would change its values. There is no dispersion term, spin–orbit coupling, temperature or zero-point expansion of the lattice.", "lab_check": "For modes of heavier atoms, r²SCAN passed a check against 45 measured lines in semiconductors, with none in an oxide. It found no mode for one. Its harmonic values of the rest were 2.0% off on average and 9% at worst, and its changes between defects in one host were 8% off, with the right sign in 269 of the 270 that were over 3%. HSE06 was about 2% off, and PBEsol and RPBE 3 to 4% too low. Over both H and heavier atoms, 45 isotope shifts were 4.6% off. Most of the measured lines were read in abstracts, reviews and tables, and no mode in a gap of the host's bands was among them.", "known_error": "Most defects' modes in such crystals differ by under 3% between this cell and a smaller one. But among those for which the smaller was given up, as here, they differed by up to 15%, and no cell larger than this one was tried. Harder PAW files at 950 eV changed 115 defects' modes by 0.5% on average and 7% at most. Moving every atom changed three defects' by at most 0.2%. A mode near a band's edge can count as local in one cell and not in another, and one can be missed if it's weakly localised, above all in a gap, or if it lies mostly on a displaced neighbour. Under 1,000 cm⁻¹ HSE06's values, which come from its forces, are now and then rough. ", "definitions": "A local mode here lies outside the perfect crystal's phonon bands (over 1% above their top, or in a gap and 2.5% clear of them), and has at least 30% of its kinetic energy on the light atoms and their neighbours. The defect's other atoms may have modes of their own, which are given apart, and only where they were calculated and lie over 2% above the bands. The point group is that of the atoms within about 3 Å of the defect, to 0.05 Å. Modes that it makes degenerate are given as one, at their mean, since the cell's shape and its k-points can split them, and can lower the point group too. Wavenumbers are harmonic unless they're called anharmonic, and are for each element's commonest isotope. Whether a mode shows in infrared absorption or Raman scattering isn't calculated. A light atom's force constants and own wavenumbers are with every other atom held, along its three principal axes, and aren't lines of a spectrum. Its quartiles are those of the wavenumbers among which its kinetic energy along that axis is shared once all atoms move. Inside the host's bands these are rough, since they rest mostly on the perfect crystal's force constants, and are no sharp lines. A small v is a vacancy.", "notes": ["A smaller cell, of 80 sites, was tried first and given up. A light atom's bond came out 1.2% off the search's.", "HSE06 has no value for a mode that may mix strongly with others in that method, or that it found unstable.", "PBEsol has no value for a mode that may mix strongly with others in that method, or that it found unstable.", "RPBE has no value for a mode that may mix strongly with others in that method, or that it found unstable."], "structure_in_r²SCAN": {"shape": "One O lies between the sites, with 3 Al at 1.87 to 2.01 Å, 1 Hf at 1.97 Å and 4 O at 2.14 to 2.42 Å. One Hf lies on a 6-fold site of Al, with 7 O at 1.97 to 2.23 Å. Those two atoms are 1.97 Å apart. Of the host's other atoms, these have drawn apart: Al–O from 1.97 to 2.64 Å.", "point_group": "C1", "atoms_Å": {"O#1": "0.000 0.000 0.000", "Al#2": "-0.446 -0.691 -1.679", "Al#3": "1.840 0.493 -0.290", "Hf#4": "-0.426 -0.680 1.804", "Al#5": "-0.438 1.928 0.346", "O#6": "1.394 -1.056 -1.241", "O#7": "0.363 1.144 1.795", "O#8": "-1.552 0.790 -1.340", "O#9": "1.284 2.185 3.512"}, "largest_force_left_eV/Å": 0.01}, "electrons_in_r²SCAN": {"net_spin_μB": 0, "least_gap_within_one_spin_at_the_k_point_eV": 5.33, "energies_of_other_net_spins_above_it_unrelaxed_with_80_sites_and_one_k_point_eV": {"2 μB": 5.74}}, "top_of_the_host's_phonon_bands_in_r²SCAN": "877 cm⁻¹, from the force constants of a perfect cell of 190 sites. Those lack the long-range field of the longest longitudinal optical waves, which may lie higher, or in a gap. Without that field a gap among the optical bands can also close, and a mode in it then isn't listed.", "local_modes": [{"r²SCAN_wavenumber_cm⁻¹": 996, "degeneracy": 1, "lies": "14% above the host's phonon bands", "shares_of_its_kinetic_energy": {"O#1": 0.36, "O#6": 0.26, "O#7": 0.22, "O#9": 0.07}, "moves_for_a_longest_of_1": {"O#1": "-0.21 0.26 0.94", "Al#2": "-0.01 0.00 -0.06", "Al#5": "0.05 -0.04 0.01", "O#6": "0.40 -0.57 -0.48", "O#7": "-0.43 -0.37 -0.55", "O#8": "-0.15 0.06 0.01", "O#9": "0.11 0.28 0.32"}, "changes_of_bonds_with_those_moves": {"O#1–Al#2": 0.94, "O#1–Al#3": 0.29, "O#1–Hf#4": -0.85, "O#1–Al#5": -0.5, "O#1–O#6": 1.63, "O#1–O#7": -1.61, "O#1–O#8": 0.46}, "direction_of_O#1's_move": "19° from the c axis", "isotopes_in_r²SCAN": [{"change": "¹⁸O in place of ¹⁶O at O#1", "wavenumber_cm⁻¹": 979, "shift_cm⁻¹": -17.1}], "by_method_with_80_sites_and_one_k_point_cm⁻¹": {"r²SCAN": 998, "HSE06": 994, "PBEsol": 965, "RPBE": 973}, "methods'_range_as_%_of_their_mean": 3.4}, {"r²SCAN_wavenumber_cm⁻¹": 946, "degeneracy": 1, "lies": "8% above the host's phonon bands", "motion": "It's mostly a motion of other atoms, with under a tenth of its kinetic energy on O#1.", "shares_of_its_kinetic_energy": {"O#6": 0.28, "O#9": 0.26, "O#7": 0.23, "O#1": 0.03}, "moves_for_a_longest_of_1": {"O#1": "-0.30 0.01 0.17", "Al#2": "-0.02 0.05 0.03", "Al#3": "-0.02 0.06 0.00", "Al#5": "-0.03 0.01 -0.10", "O#6": "0.43 -0.69 -0.59", "O#7": "0.55 0.34 0.65", "O#8": "-0.04 -0.05 0.05", "O#9": "-0.24 -0.64 -0.67"}, "changes_of_bonds_with_those_moves": {"O#1–Al#3": 0.31, "O#1–Hf#4": -0.22, "O#1–Al#5": -0.11, "O#1–O#6": 1.26, "O#1–O#7": 0.72, "O#1–O#8": -0.13}, "isotopes_in_r²SCAN": [{"change": "¹⁸O in place of ¹⁶O at O#1", "wavenumber_cm⁻¹": 944, "shift_cm⁻¹": -2.0}], "by_method_with_80_sites_and_one_k_point_cm⁻¹": {"r²SCAN": 954, "HSE06": 950, "PBEsol": 930, "RPBE": 940}, "methods'_range_as_%_of_their_mean": 2.6}, {"r²SCAN_wavenumber_cm⁻¹": 897, "degeneracy": 1, "lies": "2% above the host's phonon bands, but so near them that the longest longitudinal optical waves, which the cell lacks, may reach it", "shares_of_its_kinetic_energy": {"O#1": 0.19, "O#9": 0.11, "O#6": 0.09, "O#8": 0.04}, "moves_for_a_longest_of_1": {"O#1": "0.19 -0.04 0.98", "Al#2": "0.05 -0.10 -0.19", "Al#3": "0.04 -0.04 -0.16", "Al#5": "-0.01 0.08 -0.11", "O#6": "-0.14 0.43 0.51", "O#7": "-0.07 -0.25 -0.09", "O#8": "-0.44 0.14 0.09", "O#9": "-0.20 -0.56 -0.48"}, "changes_of_bonds_with_those_moves": {"O#1–Al#2": 1.1, "O#1–Hf#4": -0.9, "O#1–O#6": -0.17, "O#1–O#7": -1.04, "O#1–O#8": 1.05}, "isotopes_in_r²SCAN": [{"change": "¹⁸O in place of ¹⁶O at O#1", "wavenumber_cm⁻¹": 889, "shift_cm⁻¹": -8.8}], "note": "In a cell of 80 sites with one k-point it changed its shape, or by over 6%, so its value is less sure, and the methods aren't compared on it."}], "light_atoms_in_r²SCAN": [{"atom": "O#1", "neighbours_Å": {"Al#2": 1.87, "Al#3": 1.927, "Hf#4": 1.975, "Al#5": 2.007, "O#6": 2.144, "O#7": 2.16, "O#8": 2.198}, "principal_axes": [{"axis": "-0.07 0.12 0.99", "force_constant_eV/Å²": 40.4, "own_wavenumber_cm⁻¹": 828, "quartiles_cm⁻¹": [670, 900, 1000]}, {"axis": "0.91 -0.40 0.11", "force_constant_eV/Å²": 20.0, "own_wavenumber_cm⁻¹": 583, "quartiles_cm⁻¹": [360, 510, 730]}, {"axis": "0.41 0.91 -0.09", "force_constant_eV/Å²": 16.6, "own_wavenumber_cm⁻¹": 531, "quartiles_cm⁻¹": [340, 470, 620]}]}], "bonds_by_method_with_80_sites_and_one_k_point_Å": {"mean from O#1 to Al#2 and Al#3": {"r²SCAN": 1.898, "HSE06": 1.896, "PBEsol": 1.91, "RPBE": 1.911}}, "host_crystal": {"primitive_cell_Å": ["-4.7596 0.0000 0.0000", "2.3798 -4.1219 0.0000", "-2.3798 1.3740 4.3321"], "supercell_matrices": {"190 sites": [[-2, -3, -1], [0, 2, -1], [3, 0, -1]], "80 sites": [[-2, -2, 0], [-2, 0, 0], [0, 0, -2]]}}, "run_times": ["r²SCAN relaxation, force constants and local modes, in VASP, in the small cell (81 atoms): 2,736 s on 16 vCPUs (AMD EPYC).", "r²SCAN relaxation, force constants and local modes, in VASP, in the main cell (191 atoms): 14,469 s on 16 vCPUs (AMD EPYC).", "r²SCAN relaxation and displacements, in VASP, in the small cell (81 atoms): 1,213 s on 16 vCPUs (AMD EPYC).", "HSE06 relaxation and displacements, in VASP, in the small cell (81 atoms): 2,763 s on 16 vCPUs (AMD EPYC).", "PBEsol relaxation and displacements, in VASP, in the small cell (81 atoms): 522 s on 16 vCPUs (AMD EPYC).", "RPBE relaxation and displacements, in VASP, in the small cell (81 atoms): 566 s on 16 vCPUs (AMD EPYC).", "r²SCAN single point at another spin, in VASP, in the small cell (81 atoms): 224 s on 16 vCPUs (Intel Xeon)."]}